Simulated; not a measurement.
{"formula": "Cu3Bi", "space_group": "P-3m1", "property": "plasma frequency and Fermi velocity", "method": {"name": "r²SCAN+rVV10", "program": "The DFT code and BoltzTraP2 26.3.1", "known_error": "In our tests on 28 metals, its plasma frequencies missed the measured ones by 13% in the median and were mostly too high, most of all in the magnets Fe and FeSn, at 1.7 and 2.6 times the measured."}, "notes": ["BoltzTraP2 interpolated the bands from 183 irreducible k-points. The sums over the Fermi surface are at 300 K, without spin–orbit coupling. The plasma frequency is Drude's, unscreened. All electrons are taken to have one mean free path λ, which isn't calculated. Correlations that make electrons heavier are left out."], "structure": {"cell": {"a": 4.053, "c": 9.457}, "sites": [["Cu", "2c", 0, 0, 0.1303], ["Cu", "2d", "1/3", "2/3", 0.0515], ["Cu", "2d", "1/3", "2/3", 0.7962], ["Bi", "2d", "1/3", "2/3", 0.3479]], "relaxed_in": "r²SCAN+rVV10", "starting_structure": "a guess, made by putting other elements into another crystal's structure, and relaxing or resizing it with learned potentials"}, "values": {"plasma_frequency_eV": 6.18, "rms_fermi_velocity_1e5_m_per_s": 7.79, "resistivity_times_mean_free_path_1e-16_ohm_m2": 10.4, "lowest_plasma_frequency_eV": 5.66, "highest_plasma_frequency_eV": 6.42, "resistivity_times_mean_free_path_along_best_axis_1e-16_ohm_m2": 9.88, "resistivity_times_mean_free_path_along_worst_axis_1e-16_ohm_m2": 11.6}, "ground_state": {"method": "r²SCAN+rVV10", "program": "dft", "energy_above_hull_meV_per_atom": 113, "magnetic_order": "none"}, "notes_on_the_results": {"notes": ["The plasma frequency is 6.42 eV in the ab plane and 5.66 along c, with a root mean square of 6.18. On their own k-mesh, these sums have 0.41 states per eV and atom at the Fermi level.", "The resistivity times λ is 9.88 × 10⁻¹⁶ Ω m² in the ab plane and 11.6 along c, with a harmonic mean of 10.4."]}, "run_times": {"this_property": ["r²SCAN+rVV10 single point with band energies (8 atoms, 450 k-points, bands at 69 k-points): 17 s on 4 vCPUs (Intel Xeon).", "r²SCAN+rVV10 single point with band energies, 2 runs (8 atoms, 450 k-points): 12 s (bands at 183 k-points) and 19 s (bands at 320 k-points) on 16 vCPUs (Intel Xeon).", "BoltzTraP2, band interpolation and Boltzmann transport, 2 runs (8 atoms, 7 bands): 9 s (69 irreducible k-points) and 10 s (183 irreducible k-points) on 4 vCPUs (AMD EPYC).", "Together these used 11 vCPU-minutes."]}}